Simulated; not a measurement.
{"material": "amorphous As₁₅Ge₁₀Sb₁₀Te₆₅", "family": "chalcogenide glasses", "design": {"Ge": 10, "As": 15, "Sb": 10, "Si": 0, "Ga": 0, "chalcogens": {"Te": 100}}, "nominal_atomic_percent": {"As": 15, "Ge": 10, "Sb": 10, "Te": 65.0}, "method": "One small cell of this glass, which a learned potential quenched from the melt. r²SCAN-D3 in the DFT code relaxed the atoms without spin, in a cell whose volume the potential had set, and HSE06 was run on the result. A gap lies between a cell's highest filled and lowest empty levels at Γ. The gap without tail states leaves about four orbitals per hundred atoms out of each band. The formation energy is from the elements' crystals, with no correction. The quench is many orders of magnitude faster than any real melt's, and the glass has no hydrogen or pores, so a deposited film may be denser or lighter. This composition may crystallise or unmix when it is really melted. In tests r²SCAN-D3 lowered the potential's resting cells by 20 to 75 meV/atom, so the potential's structures are approximate.", "check_against_measurements": "None of these values has been checked against measurements.", "atoms_in_the_cell": {"As": 12, "Ge": 8, "Sb": 8, "Te": 52}, "shows_crystalline_order": false, "formation_energy_ev_per_atom": 0.066, "r2scan_gap_ev": 0.692, "r2scan_gap_without_tail_states_ev": 1.021, "hse06_gap_ev": 0.993, "hse06_gap_without_tail_states_ev": 1.334, "relaxation": {"converged": true, "steps": 13, "energy_change_ev": -3.092, "largest_force_left_ev_per_angstrom": 0.037}, "structure_from_the_learned_potential": {"cubic_cell_side_angstrom": 13.961, "positions_angstrom": {"As": [[6.96, 13.789, 5.171], [13.002, 8.442, 3.784], [5.47, 13.741, 7.153], [11.643, 1.494, 5.266], [8.374, 1.913, 0.216], [6.162, 8.421, 4.966], [3.602, 7.564, 10.428], [8.087, 9.869, 12.875], [1.235, 8.223, 9.938], [0.926, 6.005, 6.574], [4.47, 0.985, 13.902], [4.485, 9.756, 11.32]], "Ge": [[1.495, 3.666, 1.953], [5.04, 0.383, 3.706], [10.411, 10.27, 12.015], [2.557, 7.912, 6.487], [10.355, 4.618, 7.624], [0.317, 9.734, 13.297], [12.1, 2.332, 1.27], [0.706, 5.944, 9.027]], "Sb": [[1.741, 2.106, 8.492], [7.822, 2.398, 5.354], [4.612, 4.601, 4.563], [0.506, 2.073, 12.334], [12.458, 7.405, 6.23], [2.838, 11.385, 4.542], [9.447, 10.075, 3.081], [11.257, 10.641, 8.462]], "Te": [[6.102, 1.611, 10.507], [9.454, 2.144, 7.713], [2.774, 0.26, 5.034], [12.927, 2.243, 9.183], [4.872, 4.24, 12.825], [1.546, 3.441, 5.983], [11.901, 6.754, 2.058], [9.399, 8.691, 5.62], [4.637, 7.576, 8.021], [3.302, 5.409, 0.888], [3.968, 0.042, 11.423], [11.938, 10.524, 0.189], [6.626, 10.231, 3.078], [13.47, 1.455, 3.289], [8.879, 5.874, 12.091], [12.194, 5.035, 9.686], [1.55, 11.783, 12.258], [8.74, 13.351, 1.033], [2.727, 11.655, 8.665], [0.566, 11.493, 2.746], [7.298, 4.914, 10.029], [13.487, 4.222, 13.954], [9.787, 3.208, 2.052], [0.973, 6.876, 2.878], [11.055, 8.445, 10.244], [5.641, 2.709, 2.663], [12.404, 11.724, 5.092], [8.439, 6.386, 7.963], [11.355, 5.033, 5.243], [2.387, 9.899, 1.018], [12.127, 0.522, 13.258], [0.22, 12.523, 9.933], [6.974, 9.293, 10.578], [4.683, 8.683, 13.703], [1.946, 1.146, 0.751], [2.439, 4.291, 10.116], [6.93, 6.132, 3.893], [7.398, 12.397, 12.764], [12.914, 13.85, 6.997], [5.661, 3.371, 6.871], [9.267, 7.595, 1.682], [8.674, 10.832, 7.303], [7.073, 5.39, 0.156], [10.588, 12.433, 10.522], [10.339, 13.403, 4.155], [5.124, 11.128, 6.967], [0.476, 7.365, 12.279], [7.309, 13.469, 9.056], [4.762, 12.835, 1.584], [10.007, 2.036, 12.104], [1.178, 10.238, 6.704], [3.547, 8.038, 4.051]]}}, "structure_relaxed_by_dft": {"cubic_cell_side_angstrom": 13.961, "positions_angstrom": {"As": [[7.214, 0.24, 5.186], [13.455, 7.907, 3.455], [5.569, 0.003, 7.025], [11.338, 1.188, 5.131], [8.165, 2.311, 0.081], [6.349, 8.411, 5.017], [3.63, 7.533, 10.525], [8.264, 10.123, 13.108], [1.229, 8.126, 10.077], [1.173, 5.977, 6.614], [4.254, 1.028, 0.047], [4.583, 9.635, 11.564]], "Ge": [[1.456, 3.362, 1.81], [5.285, 0.663, 3.648], [10.54, 10.366, 12.035], [2.333, 8.395, 6.747], [10.486, 4.642, 7.734], [0.356, 9.587, 13.441], [11.891, 2.136, 1.29], [0.695, 5.886, 9.034]], "Sb": [[1.675, 2.059, 8.272], [7.753, 2.851, 5.733], [4.443, 4.885, 4.598], [0.234, 1.589, 12.218], [12.8, 7.248, 6.044], [3.122, 11.746, 4.521], [9.419, 9.949, 2.873], [11.494, 10.665, 8.47]], "Te": [[6.251, 1.635, 10.652], [9.33, 2.274, 8.017], [3.018, 0.606, 4.919], [12.869, 1.755, 8.862], [4.806, 4.285, 12.615], [1.051, 3.428, 5.927], [11.95, 6.398, 1.959], [9.524, 8.694, 5.472], [4.54, 7.927, 8.094], [3.008, 5.384, 0.765], [3.95, 0.321, 11.459], [12.024, 10.504, 0.285], [6.609, 10.165, 3.082], [13.294, 1.459, 3.363], [8.704, 5.504, 11.718], [12.198, 5.079, 9.764], [1.834, 11.405, 12.366], [8.714, 13.763, 0.76], [3.104, 12.118, 8.813], [0.578, 11.664, 2.822], [6.824, 5.034, 9.572], [13.388, 3.904, 0.016], [9.577, 2.956, 2.209], [1.262, 5.941, 3.179], [11.254, 8.558, 10.314], [5.309, 3.003, 2.534], [12.415, 11.177, 4.528], [8.485, 6.37, 7.869], [11.337, 4.992, 5.294], [2.227, 9.565, 1.35], [11.751, 0.382, 13.263], [0.537, 12.784, 10.392], [7.166, 9.004, 10.976], [4.484, 8.471, 13.906], [1.722, 0.644, 0.544], [2.368, 4.142, 10.034], [6.883, 6.086, 3.858], [7.535, 12.543, 12.499], [12.869, 13.772, 6.827], [5.297, 3.551, 7.013], [9.355, 7.451, 1.551], [8.88, 10.603, 7.337], [6.967, 5.38, 13.937], [10.564, 12.475, 10.444], [10.262, 12.939, 4.177], [5.23, 11.367, 6.83], [0.375, 7.222, 12.376], [7.25, 13.544, 9.023], [4.911, 12.897, 1.669], [9.958, 2.881, 12.114], [1.416, 11.183, 6.829], [3.692, 8.323, 4.441]]}}, "run_times": ["a learned potential's quench at 0.5 K/ps in LAMMPS, 4 melts to a run, 4 runs (400 atoms): 4,345 to 8,242 s each on 4 vCPUs (AMD EPYC).", "a learned potential's quench of 6 small cells in LAMMPS (80 atoms): 189 s on 4 vCPUs (AMD EPYC).", "r²SCAN-D3 relaxation, 6 runs (80 atoms): 123 to 259 s each on 16 vCPUs (AMD EPYC).", "r²SCAN-D3 single point, 6 runs (80 atoms): 9 to 28 s each on 16 vCPUs (AMD EPYC, Intel Xeon).", "HSE06 single point, 6 runs (80 atoms): 30 to 75 s each on 16 vCPUs (AMD EPYC, Intel Xeon)."]}